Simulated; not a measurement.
{"formula": "Ag6GeO4(SeO4)", "space_group": "I4_1/amd", "property": "plasma frequency and Fermi velocity", "method": {"name": "r²SCAN", "program": "The DFT code and BoltzTraP2 26.3.1", "known_error": "In our tests on 28 metals, its plasma frequencies missed the measured ones by 13% in the median and were mostly too high, most of all in the magnets Fe and FeSn, at 1.7 and 2.6 times the measured."}, "notes": ["BoltzTraP2 interpolated the bands from 840 irreducible k-points. The sums over the Fermi surface are at 300 K, without spin–orbit coupling. The plasma frequency is Drude's, unscreened. All electrons are taken to have one mean free path λ, which isn't calculated. Correlations that make electrons heavier are left out.", "The remaining notes are on the crystal's structure and ground state.", "r²SCAN puts Cu's and Ag's filled d levels too high, so such a compound's gap is typically 0.8 to 1.5 eV too narrow, and can close."], "caution": "Some of these results are doubtful; see the notes after them.", "values": {"plasma_frequency_eV": 0.35, "rms_fermi_velocity_1e5_m_per_s": 1.54, "resistivity_times_mean_free_path_1e-16_ohm_m2": 709, "lowest_plasma_frequency_eV": 0.34, "highest_plasma_frequency_eV": 0.35, "resistivity_times_mean_free_path_along_best_axis_1e-16_ohm_m2": 676, "resistivity_times_mean_free_path_along_worst_axis_1e-16_ohm_m2": 784}, "structure": {"origin_choice": 2, "cell": {"a": 7.08, "c": 18.338}, "sites": [["Ag", "8e", 0, 0.25, 0.1104], ["Ag", "16f", 0.2047, 0, 0], ["Ge", "4a", 0, 0.75, 0.125], ["Se", "4b", 0, 0.25, 0.375], ["O", "16h", 0, 0.0455, 0.8201], ["O", "16h", 0, 0.0582, 0.4262]], "relaxed_in": "r²SCAN", "starting_structure": "a guess, made by putting other elements into another crystal's structure, and relaxing or resizing it with learned potentials"}, "ground_state": {"method": "r²SCAN", "program": "dft", "energy_above_hull_meV_per_atom": 0, "magnetic_order": "none"}, "notes_on_the_results": {"notes": ["The plasma frequency is 0.35 eV in the ab plane and 0.34 along c, with a root mean square of 0.35.", "The resistivity times λ is 676 × 10⁻¹⁶ Ω m² in the ab plane and 784 along c, with a harmonic mean of 709.", "In this method it has few carriers, whose number rests on a slight overlap of the bands, so these figures are only rough."]}, "run_times": {"this_property": ["r²SCAN single point with band energies, 10 runs (32 atoms, 147 k-points): from 20 s (bands at 27 k-points) to 91 s (bands at 320 k-points) on 16 vCPUs (AMD EPYC), summing to 11 min.", "BoltzTraP2, band interpolation and Boltzmann transport, 5 runs (32 atoms, 3 bands): from 2 s (27 irreducible k-points) to 5 s (840 irreducible k-points) on 4 vCPUs (AMD EPYC), summing to 13 s.", "Together these used 2.9 vCPU-hours."]}}